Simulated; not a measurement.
{"series": "Adsorption of the methylaluminium chlorides on Ru(0001), with a quarter layer of O in hcp hollows (2×2), beyond DFT", "what_changes": "the number of Cl", "about": "These values are gathered from the members' own records, and the series may have further members that aren't given here. A pair of members is compared in the methods that have both. The methods disagree on it if two put it in opposite orders, each by more than any stated margin, and it's otherwise too close to tell if one is within that margin. Signs are counted likewise. A percentage is null where the mean size is within the margin. Agreement between methods doesn't show that they're right.", "quantities": [{"quantity": "adsorption energy, in eV", "methods_and_checks": ["Plane-wave PAW DFT, with one adsorbate in a periodic slab's cell. A learned potential proposed the poses, r²SCAN+rVV10 relaxed the best, and the other functionals took its lowest structure, which they relaxed again on metals and left as it was elsewhere, so another form may be lower in them. Each value is for the lowest structure found in which the adsorbate stays whole, counted from the clean slab and the free adsorbate, and is negative for binding. A member that reacted in every start, or in effect in its lowest structure, is missing. Reactions weren't searched for and no barrier was calculated, so a member with no remark on a lower product may be only metastable too. Members can also differ in their cell, as each one's coverage shows, and unlike surfaces in their slab's thickness and in how fully they're ended. The methods beyond DFT are single points on r²SCAN+rVV10's structures. The RPA takes the whole slab and PBEsol's orbitals, and rSE adds renormalised single excitations. A CCSD(T)-corrected value is RPA+rSE's on the slab, or failing that r²SCAN+rVV10's, plus CCSD(T)'s difference from it on a capped cluster."], "members": [{"member": "AlMe3", "note": "1.0 per nm²; Al bonded to the surface's Ru at 2.61 Å, with 1 Al–C bond much stretched; counted from the monomer, though its vapour can be largely dimers; the search also met a lower product of a reaction, at -2.34 eV in r²SCAN+rVV10; in r²SCAN+rVV10 its class is unchecked against measurements; its own record has a doubt; in RPA its class is unchecked against measurements", "RPA": -1.37, "r²SCAN+rVV10": -1.83}, {"member": "AlMe2Cl", "note": "1.0 per nm²; Cl bonded to the surface's Ru at 2.45 Å; counted from the monomer, though its vapour can be largely dimers; in r²SCAN+rVV10 its class is unchecked against measurements; in RPA its class is unchecked against measurements", "RPA": -1.99, "r²SCAN+rVV10": -2.34, "rev-vdW-DF2": -2.03, "vdW-DF2": -1.75}, {"member": "AlCl3", "note": "1.0 per nm²; Al bonded to the surface's O at 1.79 Å; counted from the monomer, though its vapour can be largely dimers; in r²SCAN+rVV10 its class is unchecked against measurements; in RPA its class is unchecked against measurements", "RPA": -2.21, "r²SCAN+rVV10": -2.55, "rev-vdW-DF2": -2.2, "vdW-DF2": -1.96}], "agreement": {"margin": 0.05, "all methods": {"on_each_member's_sign": {"agree": 3, "disagree": 0}, "on_each_pair's_order": {"agree": 3, "disagree": 0}}, "r²SCAN+rVV10 against RPA": {"on_each_member's_sign": {"agree": 3, "disagree": 0}, "on_each_pair's_order": {"agree": 3, "disagree": 0}, "mean_difference": -0.383, "mean_absolute_difference_as_percent_of_the_mean_size": 20.6, "mean_absolute_difference_in_changes_between_members_as_percent_of_their_mean_size": 14.3}, "rev-vdW-DF2 against RPA": {"on_each_member's_sign": {"agree": 2, "disagree": 0}, "on_each_pair's_order": {"agree": 1, "disagree": 0}, "mean_difference": -0.015, "mean_absolute_difference_as_percent_of_the_mean_size": 1.2, "mean_absolute_difference_in_changes_between_members_as_percent_of_their_mean_size": 22.7}, "vdW-DF2 against RPA": {"on_each_member's_sign": {"agree": 2, "disagree": 0}, "on_each_pair's_order": {"agree": 1, "disagree": 0}, "mean_difference": 0.245, "mean_absolute_difference_as_percent_of_the_mean_size": 11.7, "mean_absolute_difference_in_changes_between_members_as_percent_of_their_mean_size": 4.5}}}]}